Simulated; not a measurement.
{"material": "Fd-3m MgIn₂S₄(100) on I-42m NiSi₃P₄(100)", "family": "junctions of semiconductors and insulators", "design": {"substrate": "NiSi3P4", "film": "MgIn2S4", "fit": 1}, "method": "One abrupt interface between two stoichiometric slabs in vacuum, at 0 K, with the film strained to the substrate. Indices are on the axes of each space group's standard setting. Each crystal was relaxed beforehand in r²SCAN+rVV10 in VASP. The learned potential PET-MAD ranked its faces and endings, and with D3 chose the arrangement, and but for magnetic metals and some other magnets set the film's thinning and inner displacements and each slab's far face, which DFT holds as they are. r²SCAN+rVV10 in our DFT code (PAW, 480 eV, dipole correction) relaxed up to 6 Å on each side of the interface, and the same atoms of each slab alone, for up to three pairs of endings. The values are those of the pair with the highest work of separation less the cost of its two cuts, which is the potential's less what the bare slabs gain in DFT. A further search with PET-MAD and D3 then tried MgIn₂S₄(100) ending in a chessboard of its tetrahedral cations, which needs a doubled cell. Its best pair of endings was relaxed in the same way, with its next if that was within 0.5 J/m², unless the potential put them over 1.5 J/m² behind the first search's best. They're ranked against single points of the first search's leading pair on that build, whose relaxed bare substrate they use where they share it. In that ranking the cuts' costs are from the bare slabs' DFT energies, with the potential's allowance for one face of a slab having relaxed more than the other. Any lead of under 0.4 J/m² then counts as a tie. Band edges are those of the unstrained bulk crystals in HSE06, plus any spin–orbit shift, lined up by the atoms' potentials in each slab's middle, and followed to the interface along any field there. The spin–orbit shifts of MgIn₂S₄ are from r²SCAN in VASP.", "check_against_measurements": {"summary": "The valence offsets were compared with published measurements on 103 pairs, whatever face was measured, and the conduction offsets on 40, many of them derived from measured gaps. They were 0.91 and 0.93 eV off (root mean square). Half of the valence offsets were within 0.38 eV, but 19 missed by over 1 eV, and the worst by 3.9 eV. Sorted afterwards, those with a face that is said to be made neutral by a partly filled plane, or with a warning of a field, did no better than predicting no change, and those with a gap of over 6 eV were about 1.2 eV off. The work and the dipole are unchecked. About a fifth of the library was added after this comparison: most of its magnets, ordered alloys and semimetals, every crystal of over 24 atoms, and those with Pr, Nd or a noble gas.", "properties": {"valence offset": {"bar": "missed, with a mean error in a change of 0.92 eV, against a bar of 0.35 and 1.76 for predicting no change", "least_change_taken_as_resolved": "0.95 eV"}, "conduction offset": {"bar": "missed, with a mean error in a change of 0.70 eV, against a bar of 0.35 and 1.42 for predicting no change", "least_change_taken_as_resolved": "0.95 eV"}}}, "known_limit": "Our DFT code often warns that a k-mesh, which is shifted off Γ, lacks the crystal's symmetry. For 107 bulk crystals with that warning, the HSE06 gaps were within 0.1 eV of VASP's. Its effect on the slabs is untested.", "warnings": ["Nothing tests how far the two crystals would react in time, or whether this interface could be grown. Other faces, endings or oxygen contents can give very different values."], "caution": "Some of these results are doubtful; see the notes after them.", "substrate": {"formula": "NiSi3P4", "space_group": "I-42m", "lattice_lengths_A": [5.155, 5.155, 10.338], "face": "(100)", "cells_in_the_ending": 1, "outer_planes_before_relaxing": "P₂, NiSi₃ at 1.3 Å, P₄ at 2.6 Å (the cut goes through a plane of P₄, and leaves it partly filled, with P₂)", "on_the_relaxed_bare_face": "each element's outermost atom lies at a depth of 0.0 Å for P, 1.2 Å for Si and 1.7 Å for Ni", "hse06_gap_eV": 0.9, "r2scan_rvv10_gap_without_spin_orbit_coupling_eV": 0.42, "spin_orbit_coupling_included": false, "bare_ionisation_energy_eV": null, "bare_electron_affinity_eV": null}, "film": {"formula": "MgIn2S4", "space_group": "Fd-3m", "lattice_lengths_A": [10.764, 10.764, 10.764], "face": "(100)", "cells_in_the_ending": 2, "outer_planes_before_relaxing": "Mg, In₄S₈ at 1.3 Å, Mg₂ at 2.7 Å", "on_the_relaxed_bare_face": "each element's outermost atom lies at a depth of 0.0 Å for S, 0.2 Å for Mg and 0.6 Å for In", "note": "The lattice lengths are the unstrained crystal's, and the bare levels the strained film's.", "hse06_gap_eV": 2.73, "r2scan_rvv10_gap_without_spin_orbit_coupling_eV": 2.17, "spin_orbit_coupling_included": true, "bare_ionisation_energy_eV": 6.77, "bare_electron_affinity_eV": 4.05}, "fit": "2 cells of MgIn₂S₄(100) on 2 of NiSi₃P₄(100), with [010] along [010], in 106.6 Å² and 242 atoms; the film is strained by −4.0% and −4.2% in the plane and +5.4% along its normal", "values": {"valence_offset_eV": -0.8, "conduction_offset_eV": 1.02, "work_of_separation_J_per_m2": null, "shortest_distance_across_A": 2.6, "interface_dipole_eV": null, "alignment": "straddling (type I), with the lower conduction edge in NiSi₃P₄ and the higher valence edge in NiSi₃P₄"}, "standard_errors": {"work_of_separation_J_per_m2": null, "valence_offset_eV": 0.71, "conduction_offset_eV": 0.71, "interface_dipole_eV": null, "shortest_distance_across_A": 0.26}, "definitions": {"valence_offset_eV": "The film's valence edge less the substrate's.", "conduction_offset_eV": "The film's conduction edge less the substrate's.", "work_of_separation_J_per_m2": "The energy to part the interface into two relaxed slabs, with the film still strained.", "shortest_distance_across_A": "The shortest distance between an atom of the substrate and one of the film.", "interface_dipole_eV": "How far joining raises the film's levels against the substrate's, from where a common vacuum level puts them.", "standard_errors": "Rough allowances for tied endings, a field in a slab, charge in r²SCAN's bands or a semimetal's gap on the k-mesh. They aren't statistical, and leave out the method's own error."}, "search": ["NiSi₃P₄ ends, before relaxing and in one cell of its face, in P₂, NiSi₃ at 1.3 Å, P₄ at 2.6 Å (the cut goes through a plane of P₄, and leaves it partly filled, with P₂)", "MgIn₂S₄(100) is made neutral by a partly filled outer plane, and ends, before relaxing and in 2 cells of its face, in Mg, In₄S₈ at 1.3 Å, Mg₂ at 2.7 Å"], "other_endings": null, "bonding": "shortest distance across 2.60 Å (Mg–P, the film's atom first); contacts within 1.17 times their covalent radii and 0.7 Å of both atoms' shortest: Mg–P 0.9 per nm² at 2.60 Å, In–P 1.9 per nm² at 2.79–2.87 Å", "structure": {"cell_A": [[10.31, 0.0, 0.0], [0.0, 10.338, 0.0], [0.0, 0.0, 56.0]], "symbols": "P P Ni Si Si Si P P P P Ni Si Si Si P P P P Ni Si Si Si P P P P Ni Si Si Si P P P P Ni Si Si Si P P P P Ni Si Si Si P P P P Ni Si Si Si P P P P Ni Si Si Si P P P P Ni Si Si Si P P P P Ni Si Si Si P P P P Ni Si Si Si P P P P Ni Si Si Si P P P P Ni Si Si Si P P P P Ni Si Si Si P P P P Ni Si Si Si P P P P Ni Si Si Si P P P P Ni Si Si Si P P P P Ni Si Si Si P P Mg S S S S In In In In S S S S Mg Mg S S S S In In In In S S S S Mg Mg S S S S In In In In S S S S Mg Mg S S S S In In In In S S S S Mg Mg S S S S In In In In S S S S Mg Mg S S S S In In In In S S S S Mg Mg S S S S In In In In S S S S Mg", "substrate_atoms": 144, "positions_from_the_learned_potential_A": [[1.7, 4.58, 6.57], [3.3, 6.23, 6.63], [0.87, 9.69, 8.3], [5.1, 5.34, 7.9], [2.26, 7.88, 7.97], [2.79, 2.78, 7.63], [4.04, 9.04, 8.96], [1.3, 1.42, 8.86], [3.86, 3.98, 9.24], [1.31, 6.38, 9.38], [2.6, 5.13, 10.55], [2.55, 10.32, 10.15], [10.3, 2.53, 10.36], [0.03, 7.82, 10.47], [1.3, 3.88, 11.66], [3.84, 6.44, 11.68], [1.31, 9.17, 11.73], [3.87, 1.19, 11.68], [0.0, 0.0, 12.97], [0.0, 5.17, 12.97], [2.58, 7.75, 12.97], [2.58, 2.58, 12.97], [3.91, 9.11, 14.21], [1.25, 1.23, 14.21], [3.82, 3.94, 14.3], [1.33, 6.4, 14.3], [2.58, 5.17, 15.54], [2.58, 0.0, 15.54], [5.15, 2.58, 15.54], [0.0, 7.75, 15.54], [1.33, 3.94, 16.79], [3.82, 6.4, 16.79], [1.25, 9.11, 16.88], [3.91, 1.23, 16.88], [0.0, 0.0, 18.12], [5.15, 5.17, 18.12], [2.58, 7.75, 18.12], [2.58, 2.58, 18.12], [3.91, 9.11, 19.37], [1.25, 1.23, 19.37], [3.82, 3.94, 19.45], [1.33, 6.4, 19.45], [2.58, 5.17, 20.7], [2.58, 0.0, 20.7], [0.0, 2.58, 20.7], [0.0, 7.75, 20.7], [1.33, 3.94, 21.94], [3.82, 6.4, 21.94], [1.25, 9.11, 22.03], [3.91, 1.23, 22.03], [0.0, 0.0, 23.28], [0.0, 5.17, 23.28], [2.58, 7.75, 23.28], [2.58, 2.58, 23.28], [3.86, 9.16, 24.57], [1.3, 1.17, 24.52], [3.83, 3.9, 24.57], [1.3, 6.46, 24.58], [2.59, 5.21, 25.69], [2.53, 0.02, 26.1], [0.01, 2.51, 25.78], [10.31, 7.81, 25.88], [1.3, 3.95, 26.85], [3.81, 6.41, 27.0], [1.29, 8.93, 27.38], [4.01, 1.29, 27.29], [0.82, 0.63, 27.97], [10.2, 4.98, 28.31], [2.84, 7.67, 28.67], [2.21, 2.41, 28.26], [3.28, 4.12, 29.49], [1.72, 5.78, 29.52], [6.86, 4.58, 6.57], [8.45, 6.23, 6.63], [6.03, 9.69, 8.3], [10.25, 5.34, 7.9], [7.42, 7.88, 7.97], [7.95, 2.78, 7.63], [9.19, 9.04, 8.96], [6.45, 1.42, 8.86], [9.02, 3.98, 9.24], [6.46, 6.38, 9.38], [7.76, 5.13, 10.55], [7.71, 10.32, 10.15], [5.15, 2.53, 10.36], [5.18, 7.82, 10.47], [6.46, 3.88, 11.66], [8.99, 6.44, 11.68], [6.47, 9.17, 11.73], [9.02, 1.19, 11.68], [5.15, 0.0, 12.97], [5.15, 5.17, 12.97], [7.73, 7.75, 12.97], [7.73, 2.58, 12.97], [9.06, 9.11, 14.21], [6.4, 1.23, 14.21], [8.98, 3.94, 14.3], [6.49, 6.4, 14.3], [7.73, 5.17, 15.54], [7.73, 0.0, 15.54], [10.31, 2.58, 15.54], [5.15, 7.75, 15.54], [6.49, 3.94, 16.79], [8.98, 6.4, 16.79], [6.4, 9.11, 16.88], [9.06, 1.23, 16.88], [5.15, 0.0, 18.12], [10.31, 5.17, 18.12], [7.73, 7.75, 18.12], [7.73, 2.58, 18.12], [9.06, 9.11, 19.37], [6.4, 1.23, 19.37], [8.98, 3.94, 19.45], [6.49, 6.4, 19.45], [7.73, 5.17, 20.7], [7.73, 0.0, 20.7], [5.15, 2.58, 20.7], [5.15, 7.75, 20.7], [6.49, 3.94, 21.94], [8.98, 6.4, 21.94], [6.4, 9.11, 22.03], [9.06, 1.23, 22.03], [5.15, 0.0, 23.28], [5.15, 5.17, 23.28], [7.73, 7.75, 23.28], [7.73, 2.58, 23.28], [9.02, 9.16, 24.57], [6.46, 1.17, 24.51], [8.99, 3.9, 24.57], [6.45, 6.46, 24.59], [7.75, 5.21, 25.69], [7.69, 0.03, 26.09], [5.16, 2.5, 25.77], [5.14, 7.82, 25.88], [6.46, 3.94, 26.83], [9.0, 6.4, 27.0], [6.44, 8.95, 27.37], [9.15, 1.3, 27.29], [5.99, 0.66, 27.98], [5.08, 5.02, 28.24], [8.02, 7.69, 28.62], [7.38, 2.45, 28.29], [8.41, 4.12, 29.61], [6.87, 5.82, 29.45], [1.62, 5.86, 49.11], [3.84, 0.81, 49.43], [6.67, 3.65, 49.43], [9.31, 6.01, 49.36], [1.48, 8.5, 49.36], [9.11, 3.49, 48.85], [1.43, 0.75, 48.83], [4.0, 8.7, 48.85], [6.73, 6.06, 48.83], [4.04, 6.13, 48.98], [1.37, 3.44, 48.98], [9.24, 0.92, 48.96], [6.57, 8.57, 48.97], [5.21, 2.28, 47.93], [10.18, 7.63, 47.74], [1.33, 0.96, 46.29], [3.96, 8.65, 46.3], [6.53, 6.16, 46.29], [9.16, 3.52, 46.3], [1.41, 3.53, 46.32], [9.04, 0.97, 46.33], [6.51, 8.77, 46.34], [3.96, 6.08, 46.31], [6.49, 0.98, 46.18], [3.95, 3.54, 46.14], [1.37, 6.12, 46.31], [9.04, 8.78, 46.04], [2.67, 10.0, 44.79], [7.82, 4.82, 44.79], [3.91, 6.11, 43.59], [6.53, 8.75, 43.59], [9.07, 0.95, 43.59], [1.38, 3.58, 43.59], [9.09, 8.72, 43.44], [1.36, 6.14, 43.43], [3.93, 3.55, 43.44], [6.51, 0.97, 43.43], [3.95, 1.0, 43.28], [1.34, 8.7, 43.28], [9.11, 6.16, 43.28], [6.49, 3.53, 43.28], [5.22, 7.43, 42.02], [0.07, 2.26, 42.02], [1.34, 6.17, 40.75], [3.95, 3.53, 40.75], [6.49, 1.0, 40.75], [9.11, 8.7, 40.75], [1.36, 8.73, 40.6], [9.09, 6.14, 40.6], [6.51, 3.56, 40.6], [3.93, 0.97, 40.6], [6.53, 6.12, 40.45], [3.91, 8.75, 40.45], [1.38, 0.95, 40.45], [9.07, 3.58, 40.45], [2.64, 4.85, 39.18], [7.8, 10.02, 39.18], [3.91, 0.95, 37.91], [6.53, 3.58, 37.92], [9.07, 6.11, 37.91], [1.38, 8.75, 37.92], [9.09, 3.55, 37.76], [1.36, 0.97, 37.76], [3.93, 8.72, 37.76], [6.51, 6.14, 37.76], [3.95, 6.16, 37.61], [1.34, 3.53, 37.61], [9.11, 1.0, 37.61], [6.49, 8.7, 37.61], [5.19, 2.29, 36.38], [0.07, 7.44, 36.37], [1.38, 0.95, 35.03], [3.92, 8.74, 35.07], [6.5, 6.16, 35.01], [9.14, 3.49, 35.17], [1.38, 3.53, 34.88], [9.14, 0.98, 34.83], [6.46, 8.73, 34.88], [3.91, 6.17, 34.9], [6.54, 0.96, 34.9], [3.91, 3.6, 34.84], [1.35, 6.13, 34.82], [9.03, 8.78, 34.88], [2.66, 10.0, 33.28], [7.93, 4.71, 33.57], [3.88, 6.18, 32.3], [6.53, 8.81, 32.21], [8.93, 1.04, 32.17], [1.25, 3.62, 32.3], [9.11, 8.82, 32.31], [1.22, 6.19, 32.2], [3.79, 3.55, 32.2], [6.42, 1.14, 32.37], [4.02, 1.06, 31.72], [1.23, 8.69, 31.73], [8.93, 6.28, 32.0], [6.37, 3.7, 31.99], [6.25, 6.42, 31.83]], "relaxed_positions_A": [[1.7, 4.58, 6.57], [3.3, 6.23, 6.63], [0.87, 9.69, 8.3], [5.1, 5.34, 7.9], [2.26, 7.88, 7.97], [2.79, 2.78, 7.63], [4.04, 9.04, 8.96], [1.3, 1.42, 8.86], [3.86, 3.98, 9.24], [1.31, 6.38, 9.38], [2.6, 5.13, 10.55], [2.55, 10.32, 10.15], [10.3, 2.53, 10.36], [0.03, 7.82, 10.47], [1.3, 3.88, 11.66], [3.84, 6.44, 11.68], [1.31, 9.17, 11.73], [3.87, 1.19, 11.68], [0.0, 0.0, 12.97], [0.0, 5.17, 12.97], [2.58, 7.75, 12.97], [2.58, 2.58, 12.97], [3.91, 9.11, 14.21], [1.25, 1.23, 14.21], [3.82, 3.94, 14.3], [1.33, 6.4, 14.3], [2.58, 5.17, 15.54], [2.58, 0.0, 15.54], [5.15, 2.58, 15.54], [0.0, 7.75, 15.54], [1.33, 3.94, 16.79], [3.82, 6.4, 16.79], [1.25, 9.11, 16.88], [3.91, 1.23, 16.88], [0.0, 0.0, 18.12], [5.15, 5.17, 18.12], [2.58, 7.75, 18.12], [2.58, 2.58, 18.12], [3.91, 9.11, 19.37], [1.25, 1.23, 19.37], [3.82, 3.94, 19.45], [1.33, 6.4, 19.45], [2.58, 5.17, 20.7], [2.58, 0.0, 20.7], [0.0, 2.58, 20.7], [0.0, 7.75, 20.7], [1.33, 3.94, 21.94], [3.82, 6.4, 21.94], [1.25, 9.11, 22.03], [3.91, 1.23, 22.03], [0.0, 0.0, 23.28], [0.0, 5.17, 23.28], [2.58, 7.75, 23.28], [2.58, 2.58, 23.28], [3.86, 9.15, 24.54], [1.29, 1.17, 24.53], [3.77, 3.97, 24.63], [1.34, 6.43, 24.59], [2.56, 5.28, 25.97], [2.58, -0.02, 26.04], [-0.03, 2.5, 25.79], [10.36, 7.85, 25.81], [1.33, 3.77, 26.98], [4.2, 6.31, 27.06], [1.29, 8.96, 27.35], [4.04, 1.21, 27.28], [0.7, 0.51, 28.21], [10.25, 4.76, 28.48], [2.2, 6.81, 27.7], [2.21, 2.17, 28.37], [3.29, 3.96, 29.55], [1.77, 5.65, 29.61], [6.86, 4.58, 6.57], [8.45, 6.23, 6.63], [6.03, 9.69, 8.3], [10.25, 5.34, 7.9], [7.42, 7.88, 7.97], [7.95, 2.78, 7.63], [9.19, 9.04, 8.96], [6.45, 1.42, 8.86], [9.02, 3.98, 9.24], [6.46, 6.38, 9.38], [7.76, 5.13, 10.55], [7.71, 10.32, 10.15], [5.15, 2.53, 10.36], [5.18, 7.82, 10.47], [6.46, 3.88, 11.66], [8.99, 6.44, 11.68], [6.47, 9.17, 11.73], [9.02, 1.19, 11.68], [5.15, 0.0, 12.97], [5.15, 5.17, 12.97], [7.73, 7.75, 12.97], [7.73, 2.58, 12.97], [9.06, 9.11, 14.21], [6.4, 1.23, 14.21], [8.98, 3.94, 14.3], [6.49, 6.4, 14.3], [7.73, 5.17, 15.54], [7.73, 0.0, 15.54], [10.31, 2.58, 15.54], [5.15, 7.75, 15.54], [6.49, 3.94, 16.79], [8.98, 6.4, 16.79], [6.4, 9.11, 16.88], [9.06, 1.23, 16.88], [5.15, 0.0, 18.12], [10.31, 5.17, 18.12], [7.73, 7.75, 18.12], [7.73, 2.58, 18.12], [9.06, 9.11, 19.37], [6.4, 1.23, 19.37], [8.98, 3.94, 19.45], [6.49, 6.4, 19.45], [7.73, 5.17, 20.7], [7.73, 0.0, 20.7], [5.15, 2.58, 20.7], [5.15, 7.75, 20.7], [6.49, 3.94, 21.94], [8.98, 6.4, 21.94], [6.4, 9.11, 22.03], [9.06, 1.23, 22.03], [5.15, 0.0, 23.28], [5.15, 5.17, 23.28], [7.73, 7.75, 23.28], [7.73, 2.58, 23.28], [9.01, 9.15, 24.54], [6.45, 1.17, 24.53], [8.94, 3.96, 24.63], [6.5, 6.43, 24.59], [7.73, 5.28, 25.96], [7.73, -0.01, 26.05], [5.12, 2.5, 25.78], [5.21, 7.87, 25.81], [6.5, 3.76, 26.95], [9.38, 6.29, 27.08], [6.45, 8.98, 27.37], [9.18, 1.22, 27.3], [5.87, 0.53, 28.23], [5.14, 4.79, 28.42], [7.38, 6.83, 27.68], [7.39, 2.21, 28.41], [8.44, 3.94, 29.71], [6.92, 5.65, 29.57], [1.66, 5.9, 49.15], [3.88, 0.85, 49.47], [6.71, 3.69, 49.48], [9.36, 6.05, 49.41], [1.52, 8.54, 49.41], [9.15, 3.53, 48.9], [1.47, 0.79, 48.88], [4.04, 8.74, 48.9], [6.77, 6.1, 48.87], [4.08, 6.17, 49.02], [1.41, 3.48, 49.03], [9.28, 0.96, 49.01], [6.61, 8.61, 49.01], [5.25, 2.32, 47.97], [10.22, 7.67, 47.78], [1.38, 1.0, 46.34], [4.01, 8.69, 46.34], [6.57, 6.2, 46.34], [9.2, 3.56, 46.34], [1.46, 3.57, 46.36], [9.08, 1.01, 46.38], [6.55, 8.81, 46.38], [4.0, 6.12, 46.36], [6.53, 1.02, 46.23], [3.99, 3.58, 46.19], [1.41, 6.16, 46.35], [9.08, 8.82, 46.09], [2.71, 10.04, 44.84], [7.86, 4.86, 44.84], [3.96, 6.15, 43.63], [6.57, 8.79, 43.63], [9.11, 0.99, 43.63], [1.42, 3.62, 43.63], [9.13, 8.76, 43.48], [1.4, 6.18, 43.48], [3.98, 3.59, 43.48], [6.55, 1.01, 43.48], [4.0, 1.04, 43.33], [1.38, 8.74, 43.33], [9.15, 6.2, 43.33], [6.53, 3.57, 43.33], [5.26, 7.47, 42.06], [0.11, 2.3, 42.06], [1.38, 6.21, 40.8], [4.0, 3.57, 40.8], [6.53, 1.04, 40.8], [9.15, 8.74, 40.8], [1.4, 8.77, 40.65], [9.13, 6.18, 40.64], [6.55, 3.6, 40.65], [3.98, 1.01, 40.64], [6.57, 6.16, 40.49], [3.96, 8.79, 40.49], [1.42, 0.99, 40.49], [9.11, 3.62, 40.49], [2.69, 4.89, 39.23], [7.84, 10.06, 39.23], [3.96, 0.99, 37.96], [6.57, 3.62, 37.96], [9.11, 6.15, 37.96], [1.42, 8.79, 37.96], [9.13, 3.59, 37.81], [1.4, 1.01, 37.81], [3.98, 8.76, 37.81], [6.55, 6.18, 37.81], [4.0, 6.2, 37.66], [1.38, 3.57, 37.66], [9.15, 1.04, 37.66], [6.53, 8.74, 37.66], [5.23, 2.33, 36.43], [0.1, 7.5, 36.44], [1.41, 0.99, 35.06], [3.96, 8.78, 35.09], [6.56, 6.2, 35.01], [9.17, 3.54, 35.21], [1.41, 3.56, 34.95], [9.17, 1.03, 34.89], [6.5, 8.78, 34.94], [3.97, 6.21, 34.95], [6.56, 1.02, 34.91], [3.95, 3.64, 34.88], [1.39, 6.17, 34.93], [9.07, 8.82, 34.93], [2.7, 10.05, 33.31], [8.02, 4.76, 33.58], [3.9, 6.22, 32.33], [6.58, 8.86, 32.24], [8.98, 1.08, 32.21], [1.26, 3.71, 32.35], [9.15, 8.87, 32.39], [1.26, 6.27, 32.36], [3.81, 3.58, 32.27], [6.47, 1.17, 32.37], [4.07, 1.09, 31.73], [1.26, 8.73, 31.77], [9.0, 6.33, 31.99], [6.39, 3.76, 32.04], [6.29, 6.47, 31.96]], "largest_force_eV_per_A": 0.018}, "notes_on_the_results": {"warnings": ["Alone, the slab of NiSi₃P₄ has states deep in its gap, as a face that isn't fully reconstructed does. Its bare levels, the dipole and the work may therefore be far from a real surface's, and so may the line-up where the crystals hardly bond.", "MgIn₂S₄'s bare levels, and so the dipole, are those of its partly filled plane, and may be far from a real surface's. So may the line-up, where the crystals hardly bond.", "The joined cell has next to no gap in r²SCAN, so the offsets depend on how the states there are filled.", "The joined cell has rearranged, moving an atom of Si in NiSi₃P₄ by 1.2 Å and an atom of Mg in MgIn₂S₄ by 1.9 Å, and another search could end elsewhere.", "Alone, the slab of NiSi₃P₄ has rearranged, moving an atom of Si by 1.3 Å, much as in the joined cell. Its bare levels are that slab's, and the work is measured against it.", "Alone, the slab of MgIn₂S₄ has rearranged, moving an atom of Mg by 2.0 Å, much as in the joined cell. Its bare levels are that slab's, and the work is measured against it.", "Another arrangement ties with the reported one, so its values could have come first.", "The comparison with measurements was made on an earlier build than this pair's runs, and wasn't repeated on theirs."], "why_null": "Values of bare_ionisation_energy_eV, bare_electron_affinity_eV, work_of_separation_J_per_m2, interface_dipole_eV and other_endings that aren't known to be sound are left out."}, "run_times": ["structure search with the learned potential PET-MAD and D3 (242 atoms): 1,273 s on 16 vCPUs (AMD EPYC).", "r²SCAN+rVV10 potentials and edges of a bulk crystal in our DFT code, 2 runs (8 to 14 atoms): 7 to 9 s each on 16 vCPUs (AMD EPYC, Intel Xeon).", "HSE06 band edges of a bulk crystal in our DFT code, 2 runs (8 to 14 atoms): 8 to 21 s each on 16 vCPUs (AMD EPYC, Intel Xeon).", "r²SCAN+rVV10 relaxation of a slab in our DFT code, 5 runs (98 to 242 atoms): 111 to 858 s each on 16 vCPUs (AMD EPYC, Intel Xeon).", "r²SCAN+rVV10 single point of a slab in our DFT code, 5 runs (98 to 242 atoms): 38 to 255 s each on 16 vCPUs (AMD EPYC).", "structure search with the learned potential PET-MAD and D3 (242 atoms): 614 s on 16 vCPUs (Intel Xeon).", "r²SCAN+rVV10 single point of a slab in our DFT code, 3 runs (242 atoms): 96 to 248 s each on 16 vCPUs (AMD EPYC, Intel Xeon).", "r²SCAN+rVV10 single point of a slab in our DFT code, 4 runs (98 to 144 atoms): 52 to 191 s each on 8 vCPUs (AMD EPYC, Intel Xeon).", "potentials and band edges of a bulk crystal in our DFT code, in r²SCAN+rVV10, 2 runs (8 to 14 atoms): 7 to 21 s each on 16 vCPUs (Intel Xeon).", "r²SCAN+rVV10 relaxation of a slab in our DFT code, 2 runs (242 atoms): 211 to 744 s each on 32 vCPUs (AMD EPYC).", "r²SCAN+rVV10 relaxation of a slab in our DFT code, 2 runs (98 to 144 atoms): 48 to 184 s each on 16 vCPUs (AMD EPYC).", "energies of bare slabs, with their faces cut and relaxed, in the learned potential PET-MAD with D3, 2 runs (98 to 144 atoms): 82 to 98 s each on 4 vCPUs (AMD EPYC).", "HSE06 band edges of NiSi₃P₄, at listed points and over the zone, in our DFT code (8 atoms): 9 s on 16 vCPUs (AMD EPYC).", "HSE06 band edges of MgIn₂S₄, at listed points and over the zone, in our DFT code (14 atoms): 29 s on 16 vCPUs (Intel Xeon)."]}